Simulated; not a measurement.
{"formula": "BaCaAs2O7", "space_group": "P-1", "property": "effective masses", "method": {"name": "r²SCAN without spin–orbit coupling or phonons, as the bare bands' conductivity masses, averaged over each edge's carriers at 300 K", "program": "The DFT code and BoltzTraP2 26.3.1", "known_error": "We have no test on bands as narrow as its holes', whose masses depend strongly on the functional, and whose real carriers often hop as small polarons, while in our tests the electrons' masses of 12 semiconductors were 8% off HSE06's."}, "notes": ["A carrier's mass is the harmonic mean over directions.", "The distance to the next band is the least at one k-point, among the states within 0.1 eV of the edge.", "Values are capped at 50 mₑ. A heavier mass is only rough, and the interpolation's noise can make it far too light.", "Coordinates of k are in the reciprocal axes of the conventional cell.", "The remaining notes are on the crystal's structure and ground state.", "The gap in r²SCAN is typically 20 to 30% too narrow, by our tests."], "structure": {"cell": {"a": 5.942, "b": 7.29, "c": 7.833, "alpha": 101.17, "beta": 90.28, "gamma": 95.83}, "sites": [["Ba", "2i", 0.22, 0.2685, 0.4336], ["Ca", "2i", 0.195, 0.1611, 0.8966], ["As", "2i", 0.2844, 0.6661, 0.8946], ["As", "2i", 0.3, 0.7704, 0.3112], ["O", "2i", 0.0824, 0.9013, 0.321], ["O", "2i", 0.0892, 0.8181, 0.8868], ["O", "2i", 0.2212, 0.4514, 0.7776], ["O", "2i", 0.2705, 0.6132, 0.1075], ["O", "2i", 0.2817, 0.6375, 0.462], ["O", "2i", 0.4499, 0.1015, 0.681], ["O", "2i", 0.4549, 0.233, 0.1254]], "relaxed_in": "r²SCAN", "starting_structure": "a guess, made by putting other elements into another crystal's structure, and relaxing or resizing it with learned potentials"}, "values": {"electron_mass_mₑ": 0.52, "electron_masses_by_direction_mₑ": {"at 5° from the normal to the ab plane": 0.47, "at 20° from a": 0.52, "at 16° from [110]": 0.57}, "electron_density_of_states_mass_mₑ": 0.51, "effective_density_of_conduction_states_at_300_K_per_cm3": 9e+18, "conduction_bottom_at": "Γ", "distance_to_the_next_conduction_band_eV": 1.27, "hole_mass_mₑ": 8.7, "hole_masses_by_direction_mₑ": {"along b": 4.3, "at 8° from the normal to the bc plane": 10, "at 6° from the normal to the ab plane": "over 50"}, "hole_density_of_states_mass_mₑ": 10, "effective_density_of_valence_states_at_300_K_per_cm3": 8.4e+20, "valence_top_at": "zone-boundary point k = (0, 0.5, −0.5)", "distance_to_the_next_valence_band_eV": 0.0}, "ground_state": {"method": "r²SCAN", "program": "dft", "energy_above_hull_meV_per_atom": 0, "magnetic_order": "none"}, "notes_on_the_results": {"notes": ["Holes, whose edge lies at the zone-boundary point k = (0, 0.5, −0.5): 4.34 mₑ along b, 10.3 at 8° from the normal to the bc plane and 52 at 6° from the normal to the ab plane, with a harmonic mean of 8.66. Their density-of-states mass, with all bands and valleys, is 10.4 mₑ. At the edge's own wavevector, the next band lies 0.09 eV lower. Among the states within 0.1 eV of the edge, that vertical distance falls to zero."]}, "run_times": {"this_property": ["r²SCAN single point with band energies, 5 runs (22 atoms, 36 k-points): from 18 s (bands at 86 k-points) to 30 s (bands at 303 k-points) on 16 vCPUs (AMD EPYC), summing to 2.0 min.", "r²SCAN single point with band energies (22 atoms, 36 k-points, bands at 1 k-point): 21 s on 4 vCPUs (AMD EPYC).", "BoltzTraP2, band interpolation and Boltzmann transport (22 atoms, 8 bands, 610 irreducible k-points): 9 s on 4 vCPUs (AMD EPYC).", "Together these used 35 vCPU-minutes."]}}